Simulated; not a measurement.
{"series": "Adsorption of the dimethylaminosilanes on Si₀.₅Ge₀.₅(100)-(2×1), with one Cl on each dimer atom", "what_changes": "the number of amino groups", "about": "These values are gathered from the members' own records, and the series may have further members that aren't given here. A pair of members is compared in the methods that have both. The methods disagree on it if two put it in opposite orders, each by more than any stated margin, and it's otherwise too close to tell if one is within that margin. Signs are counted likewise. A percentage is null where the mean size is within the margin. Agreement between methods doesn't show that they're right.", "quantities": [{"quantity": "adsorption energy, in eV", "methods_and_checks": ["Plane-wave PAW DFT, with one adsorbate in a periodic slab's cell. A learned potential proposed the poses, r²SCAN+rVV10 relaxed the best, and the other functionals took its lowest structure, which they relaxed again on metals and left as it was elsewhere, so another form may be lower in them. Each value is for the lowest structure found in which the adsorbate stays whole, counted from the clean slab and the free adsorbate, and is negative for binding. A member that reacted in every start, or in effect in its lowest structure, is missing. Reactions weren't searched for and no barrier was calculated, so a member with no remark on a lower product may be only metastable too. Members can also differ in their cell, as each one's coverage shows, and unlike surfaces in their slab's thickness and in how fully they're ended."], "members": [{"member": "SiH4", "note": "0.8 per nm²; no bond to the surface; its class is unchecked against measurements", "r²SCAN+rVV10": -0.14, "rev-vdW-DF2": -0.13, "RPBE-D3": -0.13, "HSE06-D3": -0.18, "ωB97M-V": -0.16}, {"member": "SiH3(NMe2)", "note": "0.8 per nm²; no bond to the surface; its class is unchecked against measurements", "r²SCAN+rVV10": -0.33, "rev-vdW-DF2": -0.32, "RPBE-D3": -0.31, "HSE06-D3": -0.36, "ωB97M-V": -0.34}, {"member": "SiH(NMe2)3", "note": "0.8 per nm²; no bond to the surface; its class is unchecked against measurements; its own record has a doubt", "r²SCAN+rVV10": -0.51, "rev-vdW-DF2": -0.47, "RPBE-D3": -0.47, "HSE06-D3": -0.54}], "agreement": {"margin": 0.05, "all methods": {"on_each_member's_sign": {"agree": 3, "disagree": 0}, "on_each_pair's_order": {"agree": 3, "disagree": 0}}, "rev-vdW-DF2 against r²SCAN+rVV10": {"on_each_member's_sign": {"agree": 3, "disagree": 0}, "on_each_pair's_order": {"agree": 3, "disagree": 0}, "mean_difference": 0.02, "mean_absolute_difference_as_percent_of_the_mean_size": 6.1, "mean_absolute_difference_in_changes_between_members_as_percent_of_their_mean_size": 8.1}, "RPBE-D3 against r²SCAN+rVV10": {"on_each_member's_sign": {"agree": 3, "disagree": 0}, "on_each_pair's_order": {"agree": 3, "disagree": 0}, "mean_difference": 0.0233, "mean_absolute_difference_as_percent_of_the_mean_size": 7.1, "mean_absolute_difference_in_changes_between_members_as_percent_of_their_mean_size": 8.1}, "HSE06-D3 against r²SCAN+rVV10": {"on_each_member's_sign": {"agree": 3, "disagree": 0}, "on_each_pair's_order": {"agree": 3, "disagree": 0}, "mean_difference": -0.0333, "mean_absolute_difference_as_percent_of_the_mean_size": 10.2, "mean_absolute_difference_in_changes_between_members_as_percent_of_their_mean_size": 2.7}, "ωB97M-V against r²SCAN+rVV10": {"on_each_member's_sign": {"agree": 2, "disagree": 0}, "on_each_pair's_order": {"agree": 1, "disagree": 0}, "mean_difference": -0.015, "mean_absolute_difference_as_percent_of_the_mean_size": 6.4, "mean_absolute_difference_in_changes_between_members_as_percent_of_their_mean_size": 5.3}}}]}